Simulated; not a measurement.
{"formula": "RhPdP", "space_group": "Pnma", "property": "Bader charges", "method": {"name": "r²SCAN, with Bader's analysis of the density", "program": "our DFT code", "known_error": "In our tests on over 100 crystals, our DFT code's and VASP's mean charges of an element differed by 0.01 e in the median, and by about 0.3 e at most, in perchlorates, where our DFT code's match a calculation with all the electrons."}, "notes": ["A Bader charge is not an oxidation state: in a salt it's usually smaller, and in an alloy it also counts how the atoms share the space.", "Our own script averages the atoms' charges, and gives any maximum of the density on a bond between two like atoms of a non-metal or metalloid to those atoms.", "Electrons between the atoms, as in an electride, count as an atom's unless the density has a maximum there."], "caution": "The crystal's structure or ground state is in some doubt; see the notes after the results.", "structure": {"cell": {"a": 6.507, "b": 3.712, "c": 6.85}, "sites": [["Rh", "4c", 0.1383, 0.25, 0.0793], ["Pd", "4c", 0.0398, 0.25, 0.6529], ["P", "4c", 0.2745, 0.25, 0.3836]], "relaxed_in": "r²SCAN", "starting_structure": "a guess, made by putting other elements into another crystal's structure, and relaxing or resizing it with learned potentials"}, "values": {"mean_charges_e": {"Rh": -0.07, "Pd": 0.06, "P": 0.02}, "mean_basin_volumes_Å3": {"Rh": 14.1, "Pd": 14.9, "P": 12.4}}, "ground_state": {"method": "r²SCAN", "program": "our DFT code", "energy_above_hull_meV_per_atom": 0, "magnetic_order": "none"}, "notes_on_the_results": {"notes": ["The remaining notes are on the crystal's structure and ground state.", "Learned potentials relaxed some other structures of this formula and put them higher, and DFT didn't calculate them, so one may still be lower."]}, "run_times": {"this_property": ["Our DFT code, r²SCAN single point with Bader charges (12 atoms, 528 k-points): 40 s on 4 vCPUs (AMD EPYC)."]}}